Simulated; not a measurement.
{"series": "The Frank partial of vacancy type, in its lowest form found, in diamond-cubic and zinc-blende crystals", "what_changes": "the host", "about": "These values are gathered from the members' own records, and the series may have further members that aren't given here. A pair of members is compared in the methods that have both. The methods disagree on it if two put it in opposite orders, each by more than any stated margin, and it's otherwise too close to tell if one is within that margin. Signs are counted likewise. A percentage is null where the mean size is within the margin. Agreement between methods doesn't show that they're right.", "quantities": [{"quantity": "the excess energy in that array, in eV for each Å of line", "methods_and_checks": ["Plane-wave PAW DFT, on periodic arrays of dislocations 1 to 4 nm apart. r²SCAN relaxed the structures, and the other methods are single points. This kind of calculation missed its check against measurements. Only 4 of 11 HSE06 level depths were within a factor of 1.5 (median error 61%), and those of partials in CdTe, ZnSe and GaN, which charge each other in these cells, were 680–850% too deep. r²SCAN matched 9 of 11 imaged forms, no better than guessing, missing AlN's edge and GaN's mixed core. Two spacings in CdTe were 1% and 11% too wide. Energies and bond lengths are unchecked."], "members": [{"member": "diamond", "note": "A core is split or spread over 4 Å, so its parts lie nearer to the other dislocation than its middle does, and its energy depends on this cell more than a compact one's.", "r²SCAN": 3.471, "HSE06": 3.537, "dielectric-dependent r²SCAN hybrid": 3.605}, {"member": "c-BN", "note": "In r²SCAN this cell has little or no gap, so its energy and structure may depend on the few k-points along the line, and a hybrid's gap or moments there can be false. A core is split or spread over 4 Å, so its parts lie nearer to the other dislocation than its middle does, and its energy depends on this cell more than a compact one's. The DFT code warned of excitonic_instability in the dielectric-dependent r²SCAN hybrid. The DFT code warned of uneven_filling in the dielectric-dependent r²SCAN hybrid.", "r²SCAN": 3.646, "HSE06": 3.73, "dielectric-dependent r²SCAN hybrid": 3.837}, {"member": "3C-SiC", "note": "In r²SCAN this cell has little or no gap, so its energy and structure may depend on the few k-points along the line, and a hybrid's gap or moments there can be false. A core is split or spread over 6 Å, so its parts lie nearer to the other dislocation than its middle does, and its energy depends on this cell more than a compact one's.", "r²SCAN": 2.354, "HSE06": 2.355, "dielectric-dependent r²SCAN hybrid": 2.434}, {"member": "BP", "note": "A core is split or spread over 6 Å, so its parts lie nearer to the other dislocation than its middle does, and its energy depends on this cell more than a compact one's.", "r²SCAN": 1.838, "HSE06": 1.863, "dielectric-dependent r²SCAN hybrid": 1.891}, {"member": "BAs", "note": "A core is split or spread over 6 Å, so its parts lie nearer to the other dislocation than its middle does, and its energy depends on this cell more than a compact one's.", "r²SCAN": 1.545, "HSE06": 1.582, "dielectric-dependent r²SCAN hybrid": 1.6}, {"member": "ZnS", "r²SCAN": 1.043, "HSE06": 1.031, "dielectric-dependent r²SCAN hybrid": 1.077}, {"member": "Si", "note": "A core is split or spread over 9 Å, so its parts lie nearer to the other dislocation than its middle does, and its energy depends on this cell more than a compact one's.", "r²SCAN": 1.0, "HSE06": 0.996, "dielectric-dependent r²SCAN hybrid": 1.025}, {"member": "GaP", "note": "A core is split or spread over 7 Å, so its parts lie nearer to the other dislocation than its middle does, and its energy depends on this cell more than a compact one's.", "r²SCAN": 1.035, "HSE06": 1.023, "dielectric-dependent r²SCAN hybrid": 1.067}, {"member": "AlP", "r²SCAN": 1.199, "HSE06": 1.181, "dielectric-dependent r²SCAN hybrid": 1.234}, {"member": "ZnSe", "note": "A core is split or spread over 11 Å, so its parts lie nearer to the other dislocation than its middle does, and its energy depends on this cell more than a compact one's.", "r²SCAN": 0.845, "HSE06": 0.834, "dielectric-dependent r²SCAN hybrid": 0.876}, {"member": "GaAs", "note": "A core is split or spread over 10 Å, so its parts lie nearer to the other dislocation than its middle does, and its energy depends on this cell more than a compact one's.", "r²SCAN": 0.882, "HSE06": 0.875, "dielectric-dependent r²SCAN hybrid": 0.912}, {"member": "Ge", "note": "In r²SCAN this cell has little or no gap, so its energy and structure may depend on the few k-points along the line, and a hybrid's gap or moments there can be false. A core is split or spread over 7 Å, so its parts lie nearer to the other dislocation than its middle does, and its energy depends on this cell more than a compact one's. The DFT code warned of gap_may_close in HSE06 and the dielectric-dependent r²SCAN hybrid.", "r²SCAN": 0.86, "HSE06": 0.875, "dielectric-dependent r²SCAN hybrid": 0.891}, {"member": "AlAs", "note": "A core is split or spread over 7 Å, so its parts lie nearer to the other dislocation than its middle does, and its energy depends on this cell more than a compact one's.", "r²SCAN": 1.066, "HSE06": 1.036, "dielectric-dependent r²SCAN hybrid": 1.096}, {"member": "InP", "note": "A core is split or spread over 10 Å, so its parts lie nearer to the other dislocation than its middle does, and its energy depends on this cell more than a compact one's.", "r²SCAN": 0.779, "HSE06": 0.789, "dielectric-dependent r²SCAN hybrid": 0.808}, {"member": "InAs", "note": "In r²SCAN this cell has little or no gap, so its energy and structure may depend on the few k-points along the line, and a hybrid's gap or moments there can be false. A core is split or spread over 14 Å, so its parts lie nearer to the other dislocation than its middle does, and its energy depends on this cell more than a compact one's.", "r²SCAN": 0.699, "HSE06": 0.705, "LAK": 0.748}, {"member": "ZnTe", "note": "A core is split or spread over 14 Å, so its parts lie nearer to the other dislocation than its middle does, and its energy depends on this cell more than a compact one's.", "r²SCAN": 0.721, "HSE06": 0.712, "dielectric-dependent r²SCAN hybrid": 0.744}, {"member": "GaSb", "note": "A core is split or spread over 11 Å, so its parts lie nearer to the other dislocation than its middle does, and its energy depends on this cell more than a compact one's.", "r²SCAN": 0.697, "HSE06": 0.699, "dielectric-dependent r²SCAN hybrid": 0.718}, {"member": "AlSb", "note": "A core is split or spread over 11 Å, so its parts lie nearer to the other dislocation than its middle does, and its energy depends on this cell more than a compact one's.", "r²SCAN": 0.762, "HSE06": 0.752, "dielectric-dependent r²SCAN hybrid": 0.786}, {"member": "CdTe", "note": "A core is split or spread over 8 Å, so its parts lie nearer to the other dislocation than its middle does, and its energy depends on this cell more than a compact one's.", "r²SCAN": 0.551, "HSE06": 0.568, "dielectric-dependent r²SCAN hybrid": 0.58}], "agreement": {"margin": 0.005, "all methods": {"on_each_member's_sign": {"agree": 19, "disagree": 0}, "on_each_pair's_order": {"agree": 168, "disagree": 0, "too_close_to_tell": 3}}, "HSE06 against r²SCAN": {"on_each_member's_sign": {"agree": 19, "disagree": 0}, "on_each_pair's_order": {"agree": 168, "disagree": 0, "too_close_to_tell": 3}, "mean_difference": 0.00789, "mean_absolute_difference_as_percent_of_the_mean_size": 1.5, "mean_absolute_difference_in_changes_between_members_as_percent_of_their_mean_size": 3.5}, "dielectric-dependent r²SCAN hybrid against r²SCAN": {"on_each_member's_sign": {"agree": 18, "disagree": 0}, "on_each_pair's_order": {"agree": 153, "disagree": 0}, "mean_difference": 0.0493, "mean_absolute_difference_as_percent_of_the_mean_size": 3.7, "mean_absolute_difference_in_changes_between_members_as_percent_of_their_mean_size": 4.3}}}, {"quantity": "how far the array's Kohn–Sham gap lies below the crystal's, in eV", "methods_and_checks": ["Plane-wave PAW DFT, on periodic arrays of dislocations 1 to 4 nm apart. r²SCAN relaxed the structures, and the other methods are single points. This kind of calculation missed its check against measurements. Only 4 of 11 HSE06 level depths were within a factor of 1.5 (median error 61%), and those of partials in CdTe, ZnSe and GaN, which charge each other in these cells, were 680–850% too deep. r²SCAN matched 9 of 11 imaged forms, no better than guessing, missing AlN's edge and GaN's mixed core. Two spacings in CdTe were 1% and 11% too wide. Energies and bond lengths are unchecked."], "members": [{"member": "diamond", "note": "A core is split or spread over 4 Å, so its parts lie nearer to the other dislocation than its middle does, and its energy depends on this cell more than a compact one's.", "r²SCAN": 1.03, "HSE06": 1.0, "dielectric-dependent r²SCAN hybrid": 1.01}, {"member": "c-BN", "note": "In r²SCAN this cell has little or no gap, so its energy and structure may depend on the few k-points along the line, and a hybrid's gap or moments there can be false. A core is split or spread over 4 Å, so its parts lie nearer to the other dislocation than its middle does, and its energy depends on this cell more than a compact one's. The DFT code warned of excitonic_instability in the dielectric-dependent r²SCAN hybrid. The DFT code warned of uneven_filling in the dielectric-dependent r²SCAN hybrid.", "r²SCAN": 5.0, "HSE06": 5.79, "dielectric-dependent r²SCAN hybrid": 6.68}, {"member": "3C-SiC", "note": "In r²SCAN this cell has little or no gap, so its energy and structure may depend on the few k-points along the line, and a hybrid's gap or moments there can be false. A core is split or spread over 6 Å, so its parts lie nearer to the other dislocation than its middle does, and its energy depends on this cell more than a compact one's.", "r²SCAN": 1.72, "HSE06": 1.9, "dielectric-dependent r²SCAN hybrid": 1.88}, {"member": "BP", "note": "A core is split or spread over 6 Å, so its parts lie nearer to the other dislocation than its middle does, and its energy depends on this cell more than a compact one's.", "r²SCAN": 0.79, "HSE06": 0.89, "dielectric-dependent r²SCAN hybrid": 0.84}, {"member": "BAs", "note": "A core is split or spread over 6 Å, so its parts lie nearer to the other dislocation than its middle does, and its energy depends on this cell more than a compact one's.", "r²SCAN": 0.65, "HSE06": 0.72, "dielectric-dependent r²SCAN hybrid": 0.66}, {"member": "ZnS", "r²SCAN": 0.95, "HSE06": 1.22, "dielectric-dependent r²SCAN hybrid": 1.23}, {"member": "Si", "note": "A core is split or spread over 9 Å, so its parts lie nearer to the other dislocation than its middle does, and its energy depends on this cell more than a compact one's.", "r²SCAN": 0.46, "HSE06": 0.49, "dielectric-dependent r²SCAN hybrid": 0.49}, {"member": "GaP", "note": "A core is split or spread over 7 Å, so its parts lie nearer to the other dislocation than its middle does, and its energy depends on this cell more than a compact one's.", "r²SCAN": 0.78, "HSE06": 0.75, "dielectric-dependent r²SCAN hybrid": 0.79}, {"member": "AlP", "r²SCAN": 1.67, "HSE06": 1.8, "dielectric-dependent r²SCAN hybrid": 1.74}, {"member": "ZnSe", "note": "A core is split or spread over 11 Å, so its parts lie nearer to the other dislocation than its middle does, and its energy depends on this cell more than a compact one's.", "r²SCAN": 1.01, "HSE06": 1.12, "dielectric-dependent r²SCAN hybrid": 1.18}, {"member": "GaAs", "note": "A core is split or spread over 10 Å, so its parts lie nearer to the other dislocation than its middle does, and its energy depends on this cell more than a compact one's.", "r²SCAN": 0.19, "HSE06": 0.24, "dielectric-dependent r²SCAN hybrid": 0.24}, {"member": "Ge", "note": "In r²SCAN this cell has little or no gap, so its energy and structure may depend on the few k-points along the line, and a hybrid's gap or moments there can be false. A core is split or spread over 7 Å, so its parts lie nearer to the other dislocation than its middle does, and its energy depends on this cell more than a compact one's. The DFT code warned of gap_may_close in HSE06 and the dielectric-dependent r²SCAN hybrid.", "r²SCAN": 0.34, "HSE06": 0.67, "dielectric-dependent r²SCAN hybrid": 0.48}, {"member": "AlAs", "note": "A core is split or spread over 7 Å, so its parts lie nearer to the other dislocation than its middle does, and its energy depends on this cell more than a compact one's.", "r²SCAN": 0.89, "HSE06": 0.76, "dielectric-dependent r²SCAN hybrid": 0.9}, {"member": "InP", "note": "A core is split or spread over 10 Å, so its parts lie nearer to the other dislocation than its middle does, and its energy depends on this cell more than a compact one's.", "r²SCAN": 0.1, "HSE06": 0.13, "dielectric-dependent r²SCAN hybrid": 0.14}, {"member": "InAs", "note": "In r²SCAN this cell has little or no gap, so its energy and structure may depend on the few k-points along the line, and a hybrid's gap or moments there can be false. A core is split or spread over 14 Å, so its parts lie nearer to the other dislocation than its middle does, and its energy depends on this cell more than a compact one's.", "r²SCAN": 0.08, "HSE06": 0.22, "LAK": 0.26}, {"member": "ZnTe", "note": "A core is split or spread over 14 Å, so its parts lie nearer to the other dislocation than its middle does, and its energy depends on this cell more than a compact one's.", "r²SCAN": 1.36, "HSE06": 1.45, "dielectric-dependent r²SCAN hybrid": 1.56}, {"member": "GaSb", "note": "A core is split or spread over 11 Å, so its parts lie nearer to the other dislocation than its middle does, and its energy depends on this cell more than a compact one's.", "r²SCAN": 0.1, "HSE06": 0.18, "dielectric-dependent r²SCAN hybrid": 0.16}, {"member": "AlSb", "note": "A core is split or spread over 11 Å, so its parts lie nearer to the other dislocation than its middle does, and its energy depends on this cell more than a compact one's.", "r²SCAN": 0.68, "HSE06": 0.72, "dielectric-dependent r²SCAN hybrid": 0.72}, {"member": "CdTe", "note": "A core is split or spread over 8 Å, so its parts lie nearer to the other dislocation than its middle does, and its energy depends on this cell more than a compact one's.", "r²SCAN": 0.76, "HSE06": 0.87, "dielectric-dependent r²SCAN hybrid": 0.89}], "agreement": {"margin": 0.03, "all methods": {"on_each_member's_sign": {"agree": 19, "disagree": 0}, "on_each_pair's_order": {"agree": 154, "disagree": 5, "too_close_to_tell": 12}}, "HSE06 against r²SCAN": {"on_each_member's_sign": {"agree": 19, "disagree": 0}, "on_each_pair's_order": {"agree": 154, "disagree": 5, "too_close_to_tell": 12}, "mean_difference": 0.124, "mean_absolute_difference_as_percent_of_the_mean_size": 14.8, "mean_absolute_difference_in_changes_between_members_as_percent_of_their_mean_size": 18.7}, "dielectric-dependent r²SCAN hybrid against r²SCAN": {"on_each_member's_sign": {"agree": 18, "disagree": 0}, "on_each_pair's_order": {"agree": 143, "disagree": 2, "too_close_to_tell": 8}, "mean_difference": 0.173, "mean_absolute_difference_as_percent_of_the_mean_size": 17.0, "mean_absolute_difference_in_changes_between_members_as_percent_of_their_mean_size": 26.8}}}]}